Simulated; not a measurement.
{"material": "Pm-3m LaPb₃(100) on Pnma Sb₂S₃(100)", "family": "metals on semiconductors and insulators", "design": {"substrate": "Sb2S3", "film": "LaPb3", "fit": 1}, "method": "One abrupt interface between two stoichiometric slabs in vacuum, at 0 K, with the film strained to the substrate. Indices are on the axes of each space group's standard setting. Each crystal was relaxed beforehand in r²SCAN+rVV10 in VASP. The learned potential PET-MAD ranked its faces and endings, and with D3 chose the arrangement, and but for magnetic metals and some other magnets set the film's thinning and inner displacements and each slab's far face, which DFT holds as they are. r²SCAN+rVV10 in our DFT code (PAW, 480 eV, dipole correction) relaxed up to 6 Å on each side of the interface, and the same atoms of each slab alone, for up to three pairs of endings. The values are those of the pair with the highest work of separation less the cost of its two cuts, which is the potential's less what the bare slabs gain in DFT. Band edges are those of the unstrained bulk crystals in HSE06, plus any spin–orbit shift from r²SCAN in VASP, lined up by the atoms' potentials in each slab's middle, and followed to the interface along any field there.", "check_against_measurements": {"summary": "The barriers were compared with published measurements on 249 pairs, whatever face was measured and with a pair's two barriers related by its measured gap, and were 0.45 eV off for electrons and 0.53 for holes (root mean square), with the largest misses on wide gaps. Their differences between two substrates under one metal beat predicting none, though for electrons only narrowly without the gaps of over 5 eV, but those between two metals on one substrate didn't: they were 0.44 eV off against 0.38, though 70% of those measured at 0.2 eV or more had the right sign. The works were compared with those of 62 pairs, mostly from liquid drops on ceramics or glass and then raised by 28% (the median by which the solid metals' calculated surface energies exceed their liquids' measured surface tensions), and were 0.76 J/m² too high on average, most of all on nitrides, SiC and diamond, and their differences were worse than predicting none (1.04 against 0.54 J/m²). The dipole is unchecked. Where two metals' barriers were calculated to differ by 0.65 eV or more, the measured difference was typically a third of that, so a ranking of metals is the calculation's, and may not hold in real contacts. The 25 electron barriers that were calculated at 0.6 eV or less, with 1.5 eV or more for holes, were 0.5 eV too low on average. About a fifth of the library was added after this comparison: most of its magnets, ordered alloys and semimetals, every crystal of over 24 atoms, and those with Pr, Nd or a noble gas. Eleven electron barriers with those metals, seven of them Cr's, were then 0.77 eV off, or 0.43 without Cr on BN, which was 2.2 eV too low. Three more were stopped unfinished.", "properties": {"electron barrier": {"bar": "missed, with an error in a change of substrate of 0.63 eV, against a bar of 0.40 and 1.31 for predicting no change", "least_change_taken_as_resolved": "0.65 eV"}, "hole barrier": {"bar": "missed, with an error in a change of substrate of 0.80 eV, against a bar of 0.40 and 1.71 for predicting no change", "least_change_taken_as_resolved": "0.8 eV"}}, "failed": {"a barrier's change between two metals on one substrate": "an error of 0.44 eV, against a bar of 0.40 and 0.38 for predicting no change", "work of separation": "an error in a change of 1.04 J/m², against a bar of 0.45 and 0.54 for predicting no change"}}, "known_limit": "Against measurements of liquid metals on crystals with a gap, this method's works of separation did worse than predicting no change. They are those of ideal, clean faces, and can be many times the measured ones, above all on diamond, SiC and nitrides.", "warnings": ["Nothing tests how far the two crystals would react in time, or whether this interface could be grown. Other faces, endings or oxygen contents can give very different values."], "caution": "Some of these results are doubtful; see the notes after them.", "substrate": {"formula": "Sb2S3", "space_group": "Pnma", "lattice_lengths_A": [11.443, 3.839, 11.22], "face": "(100)", "cells_in_the_ending": 1, "outer_planes_before_relaxing": "S, SbS at 0.8 Å, SbS at 1.9 Å, SbS at 2.8 Å", "on_the_relaxed_bare_face": "each element's outermost atom lies at a depth of 0.0 Å for S and 0.7 Å for Sb", "hse06_gap_eV": 1.78, "r2scan_rvv10_gap_without_spin_orbit_coupling_eV": 1.47, "spin_orbit_coupling_included": true, "bare_ionisation_energy_eV": 5.79, "bare_electron_affinity_eV": 4.0}, "film": {"formula": "LaPb3", "space_group": "Pm-3m", "lattice_lengths_A": [4.921, 4.921, 4.921], "face": "(100)", "cells_in_the_ending": 1, "outer_planes_before_relaxing": "LaPb, Pb₂ at 2.5 Å", "on_the_relaxed_bare_face": "each element's outermost atom lies at a depth of 0.0 Å for Pb and 0.2 Å for La", "note": "The lattice lengths are the unstrained crystal's, and the bare levels the strained film's.", "bare_work_function_eV": 3.23}, "fit": "5 cells of LaPb₃(100) on 3 of Sb₂S₃(100), with [02-1] along [001], in 129.2 Å² and 180 atoms; the film is strained by +4.7% and +2.0% in the plane and −4.0% along its normal", "values": {"electron_barrier_eV": 0.42, "hole_barrier_eV": 1.36, "work_of_separation_J_per_m2": 1.12, "shortest_distance_across_A": 2.84, "interface_dipole_eV": -1.2}, "standard_errors": {}, "definitions": {"electron_barrier_eV": "The substrate's conduction edge less the Fermi level.", "hole_barrier_eV": "The Fermi level less the substrate's valence edge.", "work_of_separation_J_per_m2": "The energy to part the interface into two relaxed slabs, with the film still strained.", "shortest_distance_across_A": "The shortest distance between an atom of the substrate and one of the film.", "interface_dipole_eV": "How far joining raises the film's levels against the substrate's, from where a common vacuum level puts them."}, "search": ["the learned potential PET-MAD, with D3's dispersion, relaxed 32 placings of 2 pairs of endings, and has a work of separation of 1.10 J/m² for this one", "Sb₂S₃ ends, before relaxing and in one cell of its face, in S, SbS at 0.8 Å, SbS at 1.9 Å, SbS at 2.8 Å", "LaPb₃ ends, before relaxing and in one cell of its face, in LaPb, Pb₂ at 2.5 Å"], "other_endings": ["in the same DFT with LaPb₃ ending in Pb₂, LaPb at 2.5 Å, which ranks 0.74 J/m² behind: electron barrier 0.32 eV, hole barrier 1.46 eV, dipole −0.17 eV and work of separation 0.39 J/m², with a bare work function of 4.16 eV for LaPb₃ and Pb–S nearest across (its joined cell's furthest atom, of Pb, moved 0.30 Å)"], "bonding": "shortest distance across 2.84 Å (La–S, the film's atom first); contacts within 1.17 times their covalent radii and 0.7 Å of both atoms' shortest: La–S 8.5 per nm² at 2.84–3.03 Å, Pb–Sb 0.8 per nm² at 3.07 Å, La–Sb 2.3 per nm² at 3.28–3.68 Å", "structure": {"cell_A": [[0.0, 11.22, 0.0], [-11.517, 0.0, 0.0], [0.0, 0.0, 50.4]], "symbols": "S Sb S S Sb Sb S S Sb S S Sb S S Sb Sb S S Sb S S Sb S S Sb Sb S S Sb S S Sb S S Sb Sb S S Sb S S Sb S S Sb Sb S S Sb S S Sb S S Sb Sb S S Sb S S Sb S S Sb Sb S S Sb S S Sb S S Sb Sb S S Sb S S Sb S S Sb Sb S S Sb S S Sb S S Sb Sb S S Sb S S Sb S S Sb Sb S S Sb S S Sb S S Sb Sb S S Sb S Pb Pb La Pb Pb Pb La Pb Pb Pb La Pb Pb Pb La Pb Pb Pb La Pb Pb Pb La Pb Pb Pb La Pb Pb Pb La Pb Pb Pb La Pb Pb Pb La Pb Pb Pb La Pb Pb Pb La Pb Pb Pb La Pb Pb Pb La Pb Pb Pb La Pb", "substrate_atoms": 120, "positions_from_the_learned_potential_A": [[-6.73, 2.08, 7.28], [-4.81, 0.43, 7.97], [-4.81, 4.95, 8.02], [-6.72, 9.77, 9.09], [-6.73, 3.83, 9.21], [-4.8, 7.6, 9.95], [-4.8, 1.31, 10.24], [-6.72, 6.25, 10.99], [-6.73, 10.8, 11.33], [-4.8, 9.02, 12.01], [-6.72, 3.47, 13.01], [-4.8, 5.22, 13.66], [-4.8, 0.68, 13.93], [-6.72, 6.98, 14.78], [-6.72, 1.95, 15.02], [-4.8, 9.27, 15.68], [-4.8, 4.24, 15.93], [-6.72, 10.54, 16.77], [-6.72, 6.0, 17.05], [-4.8, 7.75, 17.7], [-6.72, 2.14, 18.73], [-4.8, 0.39, 19.38], [-4.8, 4.93, 19.65], [-6.72, 9.85, 20.5], [-6.72, 3.66, 20.75], [-4.8, 7.56, 21.4], [-4.8, 1.37, 21.65], [-6.72, 6.29, 22.5], [-6.72, 10.83, 22.77], [-4.8, 9.08, 23.42], [-6.72, 3.39, 24.27], [-5.05, 5.22, 24.98], [-4.63, 0.69, 25.4], [-6.85, 6.83, 26.18], [-6.77, 2.15, 26.38], [-4.71, 10.02, 27.14], [-4.85, 4.13, 27.32], [-7.77, 0.8, 29.08], [-7.18, 5.6, 28.3], [-5.06, 7.8, 29.22], [-2.89, 2.08, 7.28], [-0.97, 0.43, 7.97], [-0.97, 4.95, 8.02], [-2.88, 9.77, 9.09], [-2.89, 3.83, 9.21], [-0.96, 7.6, 9.95], [-0.96, 1.31, 10.24], [-2.88, 6.25, 10.99], [-2.89, 10.8, 11.33], [-0.97, 9.02, 12.01], [-2.88, 3.47, 13.01], [-0.96, 5.22, 13.66], [-0.96, 0.68, 13.93], [-2.88, 6.98, 14.78], [-2.88, 1.95, 15.02], [-0.96, 9.27, 15.68], [-0.96, 4.24, 15.93], [-2.88, 10.54, 16.77], [-2.88, 6.0, 17.05], [-0.96, 7.75, 17.7], [-2.88, 2.14, 18.73], [-0.96, 0.39, 19.38], [-0.96, 4.93, 19.65], [-2.88, 9.85, 20.5], [-2.88, 3.66, 20.75], [-0.96, 7.56, 21.4], [-0.96, 1.37, 21.65], [-2.88, 6.29, 22.5], [-2.88, 10.83, 22.77], [-0.96, 9.08, 23.42], [-2.85, 3.55, 24.49], [-0.95, 5.22, 25.26], [-1.07, 0.72, 25.44], [-3.07, 6.95, 26.1], [-2.86, 2.2, 26.53], [-1.9, 9.14, 26.66], [-1.02, 4.22, 27.6], [-3.95, 0.2, 29.09], [-3.25, 6.12, 28.48], [-1.57, 8.1, 28.99], [-10.57, 2.08, 7.28], [-8.65, 0.43, 7.97], [-8.65, 4.95, 8.02], [-10.56, 9.77, 9.09], [-10.56, 3.83, 9.21], [-8.64, 7.6, 9.95], [-8.64, 1.31, 10.24], [-10.56, 6.25, 10.99], [-10.57, 10.8, 11.33], [-8.64, 9.02, 12.01], [-10.56, 3.47, 13.01], [-8.64, 5.22, 13.66], [-8.64, 0.68, 13.93], [-10.56, 6.98, 14.78], [-10.56, 1.95, 15.02], [-8.64, 9.27, 15.68], [-8.64, 4.24, 15.93], [-10.56, 10.54, 16.77], [-10.56, 6.0, 17.05], [-8.64, 7.75, 17.7], [-10.56, 2.14, 18.73], [-8.64, 0.39, 19.38], [-8.64, 4.93, 19.65], [-10.56, 9.85, 20.5], [-10.56, 3.66, 20.75], [-8.64, 7.56, 21.4], [-8.64, 1.37, 21.65], [-10.56, 6.29, 22.5], [-10.56, 10.83, 22.77], [-8.64, 9.08, 23.42], [-10.69, 3.47, 24.56], [-8.85, 5.37, 24.99], [-8.75, 0.7, 25.48], [-10.43, 6.99, 26.27], [-10.76, 1.85, 26.63], [-8.51, 10.16, 27.52], [-8.63, 3.96, 27.16], [-10.82, 10.68, 28.15], [-9.92, 6.5, 28.68], [-8.8, 8.59, 29.73], [-9.85, 5.68, 43.12], [-11.0, 2.34, 43.1], [-0.65, 4.58, 40.49], [-8.7, 3.45, 40.92], [-9.85, 5.7, 38.22], [-11.01, 2.33, 38.22], [-0.64, 4.58, 35.86], [-8.7, 3.46, 35.86], [-9.81, 5.64, 33.34], [-11.04, 2.45, 33.27], [-0.66, 4.85, 30.56], [-8.8, 3.6, 30.96], [-5.24, 7.92, 43.12], [-6.4, 4.59, 43.1], [-7.56, 6.82, 40.49], [-4.09, 5.69, 40.92], [-5.25, 7.94, 38.22], [-6.4, 4.58, 38.22], [-7.55, 6.82, 35.86], [-4.1, 5.7, 35.86], [-5.09, 7.92, 33.62], [-6.5, 4.35, 33.44], [-7.09, 6.87, 31.27], [-4.11, 5.25, 31.4], [-7.55, 1.19, 43.12], [-8.7, 9.07, 43.1], [-9.86, 0.09, 40.49], [-6.4, 10.18, 40.92], [-7.55, 1.21, 38.22], [-8.7, 9.07, 38.22], [-9.85, 0.09, 35.86], [-6.4, 10.19, 35.86], [-7.75, 1.29, 33.4], [-8.79, 9.03, 33.57], [-9.9, 11.16, 30.85], [-6.52, 10.16, 31.6], [-2.94, 3.44, 43.12], [-4.09, 0.1, 43.1], [-5.25, 2.33, 40.49], [-1.79, 1.21, 40.92], [-2.94, 3.46, 38.22], [-4.1, 0.09, 38.22], [-5.25, 2.33, 35.86], [-1.79, 1.21, 35.86], [-2.8, 3.32, 33.38], [-4.1, 0.27, 33.43], [-5.58, 1.96, 30.7], [-1.67, 1.44, 30.97], [-0.64, 10.17, 43.12], [-1.79, 6.83, 43.1], [-2.95, 9.06, 40.49], [-11.0, 7.94, 40.92], [-0.64, 10.19, 38.22], [-1.79, 6.82, 38.22], [-2.94, 9.07, 35.86], [-11.01, 7.94, 35.86], [-0.84, 10.41, 33.37], [-1.94, 6.72, 33.39], [-3.3, 9.27, 30.94], [-11.22, 8.0, 31.53]], "relaxed_positions_A": [[-6.73, 2.08, 7.28], [-4.81, 0.43, 7.97], [-4.81, 4.95, 8.02], [-6.72, 9.77, 9.09], [-6.73, 3.83, 9.21], [-4.8, 7.6, 9.95], [-4.8, 1.31, 10.24], [-6.72, 6.25, 10.99], [-6.73, 10.8, 11.33], [-4.8, 9.02, 12.01], [-6.72, 3.47, 13.01], [-4.8, 5.22, 13.66], [-4.8, 0.68, 13.93], [-6.72, 6.98, 14.78], [-6.72, 1.95, 15.02], [-4.8, 9.27, 15.68], [-4.8, 4.24, 15.93], [-6.72, 10.54, 16.77], [-6.72, 6.0, 17.05], [-4.8, 7.75, 17.7], [-6.72, 2.14, 18.73], [-4.8, 0.39, 19.38], [-4.8, 4.93, 19.65], [-6.72, 9.85, 20.5], [-6.72, 3.66, 20.75], [-4.8, 7.56, 21.4], [-4.8, 1.37, 21.65], [-6.72, 6.29, 22.5], [-6.72, 10.83, 22.77], [-4.8, 9.08, 23.42], [-6.78, 3.34, 24.22], [-5.12, 5.12, 25.0], [-4.61, 0.6, 25.47], [-6.82, 6.83, 26.21], [-6.76, 2.13, 26.37], [-4.84, 9.9, 27.37], [-5.0, 3.91, 27.26], [-7.76, 0.87, 29.09], [-7.17, 5.63, 28.31], [-5.08, 7.96, 29.38], [-2.89, 2.08, 7.28], [-0.97, 0.43, 7.97], [-0.97, 4.95, 8.02], [-2.88, 9.77, 9.09], [-2.89, 3.83, 9.21], [-0.96, 7.6, 9.95], [-0.96, 1.31, 10.24], [-2.88, 6.25, 10.99], [-2.89, 10.8, 11.33], [-0.97, 9.02, 12.01], [-2.88, 3.47, 13.01], [-0.96, 5.22, 13.66], [-0.96, 0.68, 13.93], [-2.88, 6.98, 14.78], [-2.88, 1.95, 15.02], [-0.96, 9.27, 15.68], [-0.96, 4.24, 15.93], [-2.88, 10.54, 16.77], [-2.88, 6.0, 17.05], [-0.96, 7.75, 17.7], [-2.88, 2.14, 18.73], [-0.96, 0.39, 19.38], [-0.96, 4.93, 19.65], [-2.88, 9.85, 20.5], [-2.88, 3.66, 20.75], [-0.96, 7.56, 21.4], [-0.96, 1.37, 21.65], [-2.88, 6.29, 22.5], [-2.88, 10.83, 22.77], [-0.96, 9.08, 23.42], [-2.84, 3.57, 24.54], [-1.09, 5.36, 25.42], [-1.06, 0.67, 25.36], [-3.14, 7.04, 25.93], [-2.87, 2.06, 26.49], [-2.06, 9.07, 26.75], [-1.18, 4.43, 27.79], [-3.91, 0.19, 29.14], [-3.33, 6.09, 28.65], [-1.63, 7.92, 29.03], [-10.57, 2.08, 7.28], [-8.65, 0.43, 7.97], [-8.65, 4.95, 8.02], [-10.56, 9.77, 9.09], [-10.56, 3.83, 9.21], [-8.64, 7.6, 9.95], [-8.64, 1.31, 10.24], [-10.56, 6.25, 10.99], [-10.57, 10.8, 11.33], [-8.64, 9.02, 12.01], [-10.56, 3.47, 13.01], [-8.64, 5.22, 13.66], [-8.64, 0.68, 13.93], [-10.56, 6.98, 14.78], [-10.56, 1.95, 15.02], [-8.64, 9.27, 15.68], [-8.64, 4.24, 15.93], [-10.56, 10.54, 16.77], [-10.56, 6.0, 17.05], [-8.64, 7.75, 17.7], [-10.56, 2.14, 18.73], [-8.64, 0.39, 19.38], [-8.64, 4.93, 19.65], [-10.56, 9.85, 20.5], [-10.56, 3.66, 20.75], [-8.64, 7.56, 21.4], [-8.64, 1.37, 21.65], [-10.56, 6.29, 22.5], [-10.56, 10.83, 22.77], [-8.64, 9.08, 23.42], [-10.76, 3.53, 24.63], [-8.95, 5.37, 25.07], [-8.93, 0.65, 25.48], [-10.44, 7.02, 26.33], [-10.81, 1.86, 26.59], [-8.56, 10.2, 27.56], [-8.63, 3.96, 27.22], [-10.86, 10.69, 28.28], [-9.87, 6.59, 28.78], [-8.69, 8.65, 29.81], [-9.83, 5.69, 43.22], [-10.98, 2.35, 43.2], [-0.62, 4.58, 40.59], [-8.68, 3.46, 41.02], [-9.83, 5.71, 38.32], [-10.98, 2.34, 38.32], [-0.62, 4.59, 35.96], [-8.68, 3.46, 35.96], [-9.79, 5.63, 33.46], [-11.02, 2.43, 33.35], [-0.55, 4.87, 30.72], [-8.74, 3.6, 31.04], [-5.22, 7.93, 43.22], [-6.37, 4.59, 43.2], [-7.53, 6.83, 40.59], [-4.07, 5.7, 41.02], [-5.22, 7.95, 38.32], [-6.38, 4.59, 38.32], [-7.53, 6.83, 35.96], [-4.07, 5.71, 35.96], [-5.08, 7.9, 33.68], [-6.61, 4.35, 33.48], [-7.09, 6.88, 31.35], [-4.05, 5.4, 31.55], [-7.52, 1.2, 43.22], [-8.68, 9.08, 43.2], [-9.84, 0.1, 40.59], [-6.37, 10.19, 41.02], [-7.53, 1.22, 38.32], [-8.68, 9.07, 38.32], [-9.83, 0.1, 35.96], [-6.38, 10.2, 35.96], [-7.66, 1.24, 33.53], [-8.79, 9.02, 33.63], [-9.84, 11.21, 30.9], [-6.49, 10.14, 31.69], [-2.92, 3.44, 43.22], [-4.07, 0.11, 43.2], [-5.23, 2.34, 40.59], [-1.77, 1.21, 41.02], [-2.92, 3.46, 38.32], [-4.07, 0.1, 38.32], [-5.22, 2.34, 35.96], [-1.77, 1.22, 35.96], [-2.82, 3.34, 33.47], [-4.07, 0.21, 33.54], [-5.53, 1.9, 30.82], [-1.68, 1.41, 31.13], [-0.61, 10.18, 43.22], [-1.76, 6.84, 43.2], [-2.93, 9.07, 40.59], [-10.98, 7.95, 41.02], [-0.62, 10.2, 38.32], [-1.77, 6.83, 38.32], [-2.92, 9.07, 35.96], [-10.98, 7.95, 35.96], [-0.75, 10.42, 33.49], [-1.84, 6.75, 33.52], [-3.21, 9.27, 31.06], [-11.15, 8.03, 31.63]], "largest_force_eV_per_A": 0.078}, "notes_on_the_results": {"warnings": ["The joined cell has rearranged, moving an atom of S in Sb₂S₃ by 2.1 Å, and another search could end elsewhere.", "The crystals have begun to react or mix, and the values include that. These atoms have lost at least half of their shortest bonds to their own crystal, and are bonded to the other: 1 S of Sb₂S₃ (from Sb to La) and 1 Sb of Sb₂S₃ (from S to La)."]}, "run_times": ["structure search with the learned potential PET-MAD and D3 (180 atoms): 533 s on 16 vCPUs (AMD EPYC).", "r²SCAN+rVV10 potentials and edges of a bulk crystal in our DFT code (20 atoms): 6 s on 16 vCPUs (AMD EPYC).", "HSE06 band edges of a bulk crystal in our DFT code (20 atoms): 18 s on 16 vCPUs (AMD EPYC).", "r²SCAN+rVV10 relaxation of a slab in our DFT code, 5 runs (60 to 180 atoms): 59 to 892 s each on 16 vCPUs (AMD EPYC, Intel Xeon).", "r²SCAN+rVV10 single point of a slab in our DFT code, 2 runs (180 atoms): 312 to 524 s each on 60 vCPUs (AMD EPYC, Intel Xeon).", "r²SCAN+rVV10 single point of a slab in our DFT code, 3 runs (60 to 120 atoms): 77 to 234 s each on 16 vCPUs (AMD EPYC, Intel Xeon)."]}